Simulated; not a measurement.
{"formula": "SrPdPt2O6", "space_group": "Cmmm", "property": "phonon spectrum", "method": {"name": "harmonic phonons by finite displacements in r²SCAN", "program": "The DFT code for the forces and phonopy 4.13 for the interpolation, with our own scripts for the force constants and sums", "known_error": "In our tests of r²SCAN on insulators without moments, the highest optical frequency at Γ, without any longitudinal shift, was typically 1.3% from the measured one (91 crystals) and the entropy at 298 K 1.2% (62), with nine in ten within about 6 and 4%, but one soft polar mode was 30% too low."}, "notes": ["The force constants are from frozen waves at 8 distinct wavevectors, on a superlattice that is at least 12 Å across.", "The LO–TO splitting is from Born charges and ε∞ found by perturbation theory with r²SCAN.", "The sums over the modes are given whether or not the crystal survives to each temperature, and leave out anharmonicity and thermal expansion.", "An instability between the calculated wavevectors could be missed, as could a weak one to a uniform strain.", "The Debye temperature is that of a Debye spectrum with the same mean frequency, and can lie far from the usual one, which rests on the sound waves.", "The dispersion's lines are in the reciprocal axes of the conventional cell, and run from Γ up to the wave that doubles the primitive cell. A point with * is interpolated, which is least sure for the lowest branches, and can make a real mode imaginary. At ζ = 0 the longitudinal modes have their shift for that direction.", "Wavevectors q are in the reciprocal axes of the conventional cell. After ≡ comes the shortest equivalent one.", "The values leave out spin–orbit coupling."], "caution": "The crystal's structure or ground state is in some doubt; see the notes after the results.", "values": {"has_imaginary_modes": false, "highest_frequency_cm-1": 679, "optical_frequencies_at_gamma_cm-1": [110, 112, 113, 136, 150, 154, 222, 239, 246, 283, 322, 343, 387, 460, 480, 492, 496, 525, 542, 550, 581, 597, 611, 618, 624, 635, 674], "frequencies_at_zone_boundary_cm-1": {"q = (1/2, 1/2, 0)": [50, 71, 81, 94, 111, 142, 144, 153, 160, 185, 214, 231, 306, 307, 352, 404, 455, 469, 489, 496, 517, 523, 547, 566, 605, 607, 629, 634, 670, 673], "q = (1, 0, 0) ≡ (0, 1, 0)": [59, 77, 84, 94, 100, 134, 149, 151, 175, 192, 206, 211, 287, 322, 370, 423, 432, 477, 489, 496, 504, 520, 527, 609, 609, 615, 620, 625, 644, 672], "q = (0, 0, 1/2)": [73, 130, 139, 152, 155, 172, 181, 184, 204, 228, 239, 249, 303, 389, 415, 419, 423, 449, 455, 479, 486, 537, 544, 555, 573, 591, 623, 625, 651, 669], "q = (1, 0, 1/2)": [85, 108, 130, 138, 147, 175, 186, 192, 213, 252, 257, 257, 320, 346, 372, 436, 460, 479, 489, 505, 510, 515, 518, 544, 570, 582, 621, 625, 647, 672], "q = (1/2, 1/2, 1/2)": [97, 132, 132, 132, 166, 168, 184, 189, 198, 232, 248, 249, 322, 358, 395, 422, 450, 451, 481, 509, 509, 516, 526, 542, 554, 563, 638, 638, 662, 666]}, "dispersion_cm-1": {"(ζ, 0, 0)": {"ζ = 0": [0, 0, 0, 110, 113, 123, 136, 153, 154, 223, 239, 246, 283, 322, 343, 387, 460, 480, 492, 496, 525, 542, 550, 581, 597, 611, 624, 634, 668, 674], "ζ = 1/2*": [54, 64, 86, 106, 111, 127, 136, 154, 161, 202, 213, 225, 306, 307, 348, 408, 451, 472, 485, 496, 521, 532, 543, 563, 601, 611, 622, 637, 668, 679], "ζ = 1": [59, 77, 84, 94, 100, 134, 149, 151, 175, 192, 206, 211, 287, 322, 370, 423, 432, 477, 489, 496, 504, 520, 527, 609, 609, 615, 620, 625, 644, 672]}, "(0, ζ, 0)": {"ζ = 0": [0, 0, 0, 110, 112, 113, 142, 150, 154, 222, 239, 255, 283, 322, 343, 387, 462, 480, 492, 496, 525, 542, 550, 583, 597, 618, 624, 635, 637, 674], "ζ = 1/2*": [27, 49, 90, 100, 107, 117, 131, 152, 157, 208, 228, 237, 285, 322, 375, 378, 466, 470, 493, 494, 511, 533, 536, 599, 603, 618, 619, 630, 641, 674], "ζ = 1": [59, 77, 84, 94, 100, 134, 149, 151, 175, 192, 206, 211, 287, 322, 370, 423, 432, 477, 489, 496, 504, 520, 527, 609, 609, 615, 620, 625, 644, 672]}, "(0, 0, ζ)": {"ζ = 0": [0, 0, 0, 112, 113, 113, 136, 150, 163, 222, 239, 246, 283, 333, 343, 387, 460, 480, 492, 496, 525, 542, 581, 597, 604, 611, 618, 624, 635, 674], "ζ = 1/4*": [51, 68, 117, 130, 138, 152, 165, 186, 186, 209, 220, 230, 306, 366, 384, 432, 433, 449, 485, 487, 507, 541, 572, 575, 588, 597, 613, 623, 638, 671], "ζ = 1/2": [73, 130, 139, 152, 155, 172, 181, 184, 204, 228, 239, 249, 303, 389, 415, 419, 423, 449, 455, 479, 486, 537, 544, 555, 573, 591, 623, 625, 651, 669]}}, "density_of_states": {"bin_width_cm-1": 40, "percent_of_modes": [0, 3, 7, 11, 8, 9, 1, 3, 4, 4, 4, 7, 9, 8, 6, 10, 6]}, "mean_frequency_cm-1": 371, "mean_frequency_by_element_cm-1": {"Sr": 158, "Pd": 196, "Pt": 193, "O": 495}, "debye_temperature_of_the_mean_frequency_K": 712, "widest_gap_cm-1": 26, "branch_groups": [{"branches": 12, "range_cm-1": [0, 257], "kinetic_energy_percent": {"Pt": 46, "Sr": 23, "Pd": 23}}, {"branches": 18, "range_cm-1": [283, 679], "kinetic_energy_percent": {"O": 95}}], "zero_point_energy_meV_per_atom": 69.0, "vibrational_free_energy_meV_per_atom": {"50 K": 69, "100 K": 67, "200 K": 59, "298 K": 43, "600 K": -41, "1000 K": -207}, "vibrational_entropy_J_per_K_mol_atoms": {"50 K": 1.2, "100 K": 4.7, "200 K": 12.1, "298 K": 18.8, "600 K": 33.6, "1000 K": 45.7}, "isochoric_heat_capacity_J_per_K_mol_atoms": {"50 K": 2.9, "100 K": 7.4, "200 K": 14.5, "298 K": 18.7, "600 K": 23.0, "1000 K": 24.2}, "isochoric_specific_heat_at_298_K_J_per_g_K": 0.274, "mean_on_site_force_constant_N_per_m": {"Sr": 160, "Pd": 310, "Pt": 594, "O": 247}, "rms_displacement_along_one_axis_at_298_K_Å": {"Sr": 0.08, "Pd": 0.06, "Pt": 0.052, "O": 0.071}, "rms_displacement_along_one_axis_at_0_K_Å": {"Sr": 0.039, "Pd": 0.031, "Pt": 0.025, "O": 0.05}, "rms_displacement_by_axis_at_298_K_Å": {"Sr": {"a": 0.092, "b": 0.072, "c": 0.073}, "Pd": {"a": 0.057, "b": 0.056, "c": 0.066}, "Pt": {"a": 0.048, "b": 0.055, "c": 0.053}, "O": {"a": 0.067, "b": 0.069, "c": 0.077}}}, "structure": {"cell": {"a": 7.347, "b": 10.41, "c": 3.219}, "sites": [["Sr", "2a", 0, 0, 0], ["Pd", "2b", 0.5, 0, 0], ["Pt", "4f", 0.25, 0.25, 0.5], ["O", "4j", 0, 0.1731, 0.5], ["O", "8p", 0.202, 0.3676, 0]], "relaxed_in": "r²SCAN", "starting_structure": "a guess, made by putting other elements into another crystal's structure, and relaxing or resizing it with learned potentials"}, "ground_state": {"method": "r²SCAN", "program": "dft", "energy_above_hull_meV_per_atom": 1, "magnetic_order": "none"}, "notes_on_the_results": {"notes": ["The optical frequencies at Γ are without the shift of the longitudinal modes, which takes none above the highest.", "The zone's boundary is listed only where a wave doubles the cell. The softest mode there has 54% of its kinetic energy on Pt, 29% on Sr and 17% on O, and moves the atoms mostly along c.", "The remaining notes are on the crystal's structure and ground state.", "In r²SCAN, a gap as narrow as this crystal's is often half the real one, or less."]}, "run_times": {"this_property": ["r²SCAN single point (10 atoms, 512 k-points): 20 s on 4 vCPUs (AMD EPYC).", "r²SCAN single point, 65 runs: from 15 s (10 atoms, 512 k-points) to 90 s (40 atoms, 128 k-points) on 16 vCPUs (AMD EPYC), summing to 46 min.", "r²SCAN DFPT permittivity and Born charges with their ground state (10 atoms, 300 k-points, further k-points of its own for the field's response): 33 s on 16 vCPUs (AMD EPYC).", "phonopy, phonon spectrum and thermal properties from given force constants (10 atoms): 3 s on 4 vCPUs (AMD EPYC).", "phonopy, phonon density of states from given force constants (10 atoms): 2 s on 4 vCPUs (AMD EPYC).", "phonopy, phonon dispersion from given force constants (10 atoms): 2 s on 4 vCPUs (AMD EPYC).", "Together these used 12 vCPU-hours."]}}